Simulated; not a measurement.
{"material": "Ia-3 Dy₂O₃(110) on R-3m NaN₃(01-12)", "family": "junctions of semiconductors and insulators", "design": {"substrate": "NaN3", "film": "Dy2O3", "fit": 1}, "method": "One abrupt interface between two stoichiometric slabs in vacuum, at 0 K, with the film strained to the substrate. Indices are on the axes of each space group's standard setting. Each crystal was relaxed beforehand in r²SCAN+rVV10 in VASP. The learned potential PET-MAD ranked its faces and endings, and with D3 chose the arrangement, and but for magnetic metals and some other magnets set the film's thinning and inner displacements and each slab's far face, which DFT holds as they are. r²SCAN+rVV10 in our DFT code (PAW, 480 eV, dipole correction) relaxed up to 6 Å on each side of the interface, and the same atoms of each slab alone, for up to three pairs of endings. The values are those of the pair with the highest work of separation less the cost of its two cuts, which is the potential's less what the bare slabs gain in DFT. Band edges are those of the unstrained bulk crystals in HSE06, plus any spin–orbit shift from r²SCAN in VASP, lined up by the atoms' potentials in each slab's middle, and followed to the interface along any field there.", "check_against_measurements": {"summary": "The valence offsets were compared with published measurements on 103 pairs, whatever face was measured, and the conduction offsets on 40, many of them derived from measured gaps. They were 0.91 and 0.93 eV off (root mean square). Half of the valence offsets were within 0.38 eV, but 19 missed by over 1 eV, and the worst by 3.9 eV. Sorted afterwards, those with a face that is said to be made neutral by a partly filled plane, or with a warning of a field, did no better than predicting no change, and those with a gap of over 6 eV were about 1.2 eV off. The work and the dipole are unchecked. About a fifth of the library was added after this comparison: most of its magnets, ordered alloys and semimetals, every crystal of over 24 atoms, and those with Pr, Nd or a noble gas.", "properties": {"valence offset": {"bar": "missed, with a mean error in a change of 0.92 eV, against a bar of 0.35 and 1.76 for predicting no change", "least_change_taken_as_resolved": "0.95 eV"}, "conduction offset": {"bar": "missed, with a mean error in a change of 0.70 eV, against a bar of 0.35 and 1.42 for predicting no change", "least_change_taken_as_resolved": "0.95 eV"}}}, "known_limit": "Where our DFT code holds a lanthanide's 4f shell in the core, it uses pslibrary's PAW files with an added f projector. That projector was set by agreement with VASP, so a repeat in VASP isn't wholly independent. Our DFT code often warns that a k-mesh, which is shifted off Γ, lacks the crystal's symmetry. For 107 bulk crystals with that warning, the HSE06 gaps were within 0.1 eV of VASP's. Its effect on the slabs is untested.", "warnings": ["The 4f electrons of Dy are held in the core, as for a trivalent atom, by pslibrary's PAW files with an added f projector that was set by agreement with VASP.", "Only those faces of Dy₂O₃ that have small cells were tried, so it may have one of lower energy.", "Nothing tests how far the two crystals would react in time, or whether this interface could be grown. Other faces, endings or oxygen contents can give very different values."], "substrate": {"formula": "NaN3", "space_group": "R-3m", "lattice_lengths_A": [3.551, 3.551, 15.253], "face": "(01-12)", "cells_in_the_ending": 1, "outer_planes_before_relaxing": "N, NaN at 0.4 Å, N at 0.9 Å, N at 2.9 Å", "on_the_relaxed_bare_face": "each element's outermost atom lies at a depth of 0.0 Å for N and 0.3 Å for Na", "hse06_gap_eV": 5.24, "r2scan_rvv10_gap_without_spin_orbit_coupling_eV": 4.34, "spin_orbit_coupling_included": false, "bare_ionisation_energy_eV": 5.93, "bare_electron_affinity_eV": 0.69}, "film": {"formula": "Dy2O3", "space_group": "Ia-3", "lattice_lengths_A": [10.57, 10.57, 10.57], "face": "(110)", "cells_in_the_ending": 1, "outer_planes_before_relaxing": "Dy₃O₃, DyO₃ at 0.4 Å, DyO₃ at 1.9 Å, Dy₃O₂ at 2.2 Å", "on_the_relaxed_bare_face": "each element's outermost atom lies at a depth of 0.0 Å for O and 0.1 Å for Dy", "note": "The lattice lengths are the unstrained crystal's, and the bare levels the strained film's.", "hse06_gap_eV": 5.49, "r2scan_rvv10_gap_without_spin_orbit_coupling_eV": 4.43, "spin_orbit_coupling_included": true, "bare_ionisation_energy_eV": 6.0, "bare_electron_affinity_eV": 0.51}, "fit": "1 cell of Dy₂O₃(110) on 4 of NaN₃(01-12), with [1-11] along [4-1-3-1], in 77.9 Å² and 212 atoms; the film is strained by +3.7% and −5.0% in the plane and +0.2% along its normal", "values": {"valence_offset_eV": 0.05, "conduction_offset_eV": 0.31, "work_of_separation_J_per_m2": 0.88, "shortest_distance_across_A": 2.28, "interface_dipole_eV": 0.12, "alignment": "between types I and II, as the two valence edges are nearly level"}, "standard_errors": {"work_of_separation_J_per_m2": 0.01, "valence_offset_eV": 0.07, "conduction_offset_eV": 0.07, "interface_dipole_eV": 0.04, "shortest_distance_across_A": 0.02}, "definitions": {"valence_offset_eV": "The film's valence edge less the substrate's.", "conduction_offset_eV": "The film's conduction edge less the substrate's.", "work_of_separation_J_per_m2": "The energy to part the interface into two relaxed slabs, with the film still strained.", "shortest_distance_across_A": "The shortest distance between an atom of the substrate and one of the film.", "interface_dipole_eV": "How far joining raises the film's levels against the substrate's, from where a common vacuum level puts them.", "standard_errors": "Rough allowances for tied endings, a field in a slab, charge in r²SCAN's bands or a semimetal's gap on the k-mesh. They aren't statistical, and leave out the method's own error."}, "search": ["the learned potential PET-MAD, with D3's dispersion, relaxed 32 placings of 2 pairs of endings, and has a work of separation of 0.96 J/m² for this one", "NaN₃ ends, before relaxing and in one cell of its face, in N, NaN at 0.4 Å, N at 0.9 Å, N at 2.9 Å", "Dy₂O₃ ends, before relaxing and in one cell of its face, in Dy₃O₃, DyO₃ at 0.4 Å, DyO₃ at 1.9 Å, Dy₃O₂ at 2.2 Å", "the potential has no spin, and was given Y in place of Dy"], "other_endings": ["in the same DFT with Dy₂O₃ ending in DyO₃, Dy₃O₂ at 0.4 Å, O at 0.6 Å, Dy₃O₃ at 2.1 Å, which ranks 0.02 J/m² behind: valence offset −0.08 eV, conduction offset +0.18 eV, dipole +0.21 eV and work of separation 0.87 J/m², with a bare ionisation energy of 6.21 eV for Dy₂O₃ and O–Na nearest across (its joined cell's furthest atom, of Na, moved 0.45 Å)", "another pair of endings ties with the first, in this ranking or in the potential's alone, so its values could have come first"], "bonding": "shortest distance across 2.28 Å (O–Na, the film's atom first); contacts within 1.17 times their covalent radii and 0.7 Å of both atoms' shortest: O–Na 3.9 per nm² at 2.28–2.42 Å, Dy–N 6.4 per nm² at 2.43–3.07 Å", "structure": {"cell_A": [[7.103, 5.482, 0.0], [-7.103, 5.482, 0.0], [0.0, 0.0, 50.4]], "symbols": "N Na N N N Na N N N Na N N N Na N N N Na N N N Na N N N Na N N N Na N N N Na N N N Na N N N Na N N N Na N N N Na N N N Na N N N Na N N N Na N N N Na N N N Na N N N Na N N N Na N N N Na N N N Na N N N Na N N N Na N N N Na N N N Na N N N Na N N N Na N N O Dy O O Dy Dy O O Dy O Dy O O O Dy Dy O O O Dy O Dy O O Dy Dy O O Dy O Dy O O O Dy Dy O O O Dy O Dy O O Dy Dy O O Dy O Dy O O O Dy Dy O O O Dy O Dy O O Dy Dy O O Dy O Dy O O O Dy Dy O O O Dy O Dy O O Dy Dy O O Dy O Dy O O O Dy Dy O O O Dy", "substrate_atoms": 112, "positions_from_the_learned_potential_A": [[-1.79, 7.84, 6.57], [3.54, 3.95, 6.91], [-1.79, 6.71, 6.86], [-1.78, 5.57, 7.16], [3.54, 3.57, 9.35], [5.32, 5.21, 9.68], [-3.56, 7.95, 9.73], [-3.55, 6.84, 10.12], [5.33, 4.72, 12.12], [-3.55, 6.36, 12.56], [-1.78, 9.1, 12.56], [-1.78, 8.01, 13.0], [-3.55, 5.87, 14.98], [-1.78, 7.51, 15.42], [3.55, 4.77, 15.42], [3.55, 3.68, 15.86], [-1.78, 7.02, 17.83], [3.55, 3.18, 18.27], [-1.78, 5.92, 18.27], [5.33, 4.83, 18.71], [-3.55, 8.18, 20.72], [5.33, 4.36, 21.17], [-3.55, 7.08, 21.1], [-3.54, 5.97, 21.49], [-1.79, 9.28, 23.65], [-3.53, 5.44, 23.87], [-1.79, 8.16, 23.98], [-1.78, 7.03, 24.3], [1.76, 2.36, 6.57], [-0.01, 3.95, 6.91], [-5.34, 6.71, 6.86], [-5.33, 5.57, 7.16], [-0.01, 3.57, 9.35], [1.77, 5.21, 9.68], [-0.0, 2.46, 9.73], [0.0, 1.36, 10.12], [1.78, 4.72, 12.12], [0.0, 0.88, 12.56], [1.78, 3.62, 12.56], [1.78, 2.53, 13.0], [0.0, 0.38, 14.98], [1.78, 2.03, 15.42], [0.0, 4.77, 15.42], [0.0, 3.68, 15.86], [1.78, 1.53, 17.83], [0.0, 3.18, 18.27], [-5.33, 5.92, 18.27], [1.78, 4.83, 18.71], [0.02, 2.66, 20.73], [1.8, 4.38, 21.09], [0.01, 1.58, 21.2], [-0.01, 0.5, 21.66], [1.79, 3.87, 23.47], [0.01, 10.87, 24.21], [1.82, 2.78, 23.86], [1.83, 1.67, 24.26], [1.76, 7.84, 6.57], [-0.01, 9.43, 6.91], [1.77, 6.71, 6.86], [1.77, 5.57, 7.16], [-0.01, 9.05, 9.35], [-5.33, 5.21, 9.68], [-0.0, 7.95, 9.73], [0.0, 6.84, 10.12], [-5.33, 4.72, 12.12], [0.0, 6.36, 12.56], [1.78, 9.1, 12.56], [1.78, 8.01, 13.0], [0.0, 5.87, 14.98], [1.78, 7.51, 15.42], [0.0, 10.25, 15.42], [0.0, 9.16, 15.86], [1.78, 7.02, 17.83], [0.0, 8.66, 18.27], [1.78, 5.92, 18.27], [-5.33, 4.83, 18.71], [-0.03, 8.16, 20.74], [-5.35, 4.34, 21.1], [0.0, 7.07, 21.18], [0.03, 5.98, 21.62], [1.79, 9.37, 23.52], [0.07, 5.45, 24.14], [1.76, 8.31, 23.99], [1.75, 7.24, 24.47], [-1.79, 2.36, 6.57], [-3.56, 3.95, 6.91], [5.32, 6.71, 6.86], [5.32, 5.57, 7.16], [-3.56, 3.57, 9.35], [-1.78, 5.21, 9.68], [3.55, 7.95, 9.73], [3.55, 6.84, 10.12], [-1.78, 4.72, 12.12], [3.55, 6.36, 12.56], [-1.78, 3.62, 12.56], [-1.78, 2.53, 13.0], [3.55, 5.87, 14.98], [-1.78, 2.03, 15.42], [-3.55, 4.77, 15.42], [-3.55, 3.68, 15.86], [-1.78, 1.53, 17.83], [-3.55, 3.18, 18.27], [5.33, 5.92, 18.27], [-1.78, 4.83, 18.71], [3.55, 8.15, 20.73], [-1.74, 4.34, 21.08], [3.56, 7.08, 21.21], [3.57, 6.01, 21.7], [-1.76, 3.85, 23.5], [3.53, 5.47, 24.22], [-1.72, 2.79, 23.98], [-1.67, 1.72, 24.46], [1.75, 5.64, 43.83], [-3.24, 4.35, 43.64], [-1.65, 5.83, 43.75], [5.24, 5.16, 43.69], [0.06, 4.37, 43.42], [0.04, 9.77, 43.43], [1.97, 8.78, 43.66], [1.61, 2.82, 43.21], [3.32, 4.31, 43.25], [-1.75, 2.96, 43.19], [1.67, 7.08, 42.15], [0.3, 0.26, 41.92], [-3.64, 5.38, 41.81], [-0.24, 8.36, 41.85], [-1.73, 6.69, 41.69], [5.38, 6.71, 41.82], [-3.17, 8.36, 41.54], [0.17, 5.44, 41.49], [3.38, 5.78, 41.55], [2.02, 1.61, 41.44], [-1.76, 2.86, 40.18], [0.28, 9.74, 40.06], [2.01, 8.21, 40.11], [1.66, 3.17, 39.88], [3.61, 4.32, 39.81], [-3.5, 4.28, 39.8], [5.56, 5.45, 39.76], [-1.92, 5.85, 39.55], [-0.17, 4.33, 39.55], [-5.25, 5.71, 39.46], [-1.92, 1.55, 38.2], [-3.26, 8.3, 38.14], [-0.05, 8.69, 38.12], [3.29, 5.71, 38.05], [1.83, 7.4, 37.95], [1.84, 1.88, 37.95], [0.38, 5.71, 37.85], [-3.39, 3.21, 37.77], [-0.18, 2.82, 37.76], [-1.51, 7.04, 37.69], [-5.32, 5.72, 36.41], [3.82, 4.33, 36.34], [5.57, 5.86, 36.32], [-1.89, 5.44, 36.16], [0.06, 9.78, 36.07], [0.06, 4.3, 36.07], [2.01, 3.15, 35.99], [1.65, 8.22, 35.83], [-3.7, 4.26, 35.81], [-1.67, 8.36, 35.74], [1.63, 1.56, 34.46], [0.29, 5.77, 34.39], [3.5, 5.38, 34.37], [-0.26, 2.88, 34.3], [5.38, 6.67, 34.2], [-1.72, 6.72, 34.2], [-3.17, 2.88, 34.1], [-6.94, 5.38, 34.03], [-3.72, 5.77, 34.01], [2.04, 7.04, 33.94], [-1.77, 8.36, 32.66], [0.27, 4.26, 32.59], [2.02, 2.73, 32.57], [1.66, 8.63, 32.42], [-3.49, 4.29, 32.33], [3.61, 4.3, 32.33], [-1.54, 5.44, 32.24], [5.2, 5.86, 32.08], [-0.15, 9.81, 32.06], [1.88, 5.71, 31.99], [-1.93, 7.05, 30.7], [-3.26, 2.81, 30.65], [-0.08, 3.2, 30.65], [-3.83, 5.71, 30.57], [1.82, 1.92, 30.48], [1.82, 7.35, 30.43], [-6.73, 5.71, 30.35], [3.7, 3.22, 30.27], [-0.17, 8.31, 30.26], [-1.5, 1.53, 30.23], [1.76, 5.69, 28.89], [-3.31, 4.31, 28.84], [-1.56, 5.81, 28.89], [5.23, 5.42, 28.67], [0.04, 4.29, 28.56], [0.08, 9.71, 28.44], [2.03, 8.57, 28.48], [1.58, 2.69, 28.37], [3.41, 4.23, 28.22], [-1.7, 2.87, 28.23], [1.57, 6.91, 26.98], [0.19, 0.28, 26.69], [-3.64, 5.36, 26.89], [-0.26, 8.17, 27.0], [-1.74, 6.65, 26.8], [5.35, 6.7, 26.87], [-3.29, 8.21, 26.74], [0.07, 5.3, 26.54], [3.44, 5.84, 26.51], [-5.04, 6.92, 26.66]], "relaxed_positions_A": [[-1.79, 7.84, 6.57], [3.54, 3.95, 6.91], [-1.79, 6.71, 6.86], [-1.78, 5.57, 7.16], [3.54, 3.57, 9.35], [5.32, 5.21, 9.68], [-3.56, 7.95, 9.73], [-3.55, 6.84, 10.12], [5.33, 4.72, 12.12], [-3.55, 6.36, 12.56], [-1.78, 9.1, 12.56], [-1.78, 8.01, 13.0], [-3.55, 5.87, 14.98], [-1.78, 7.51, 15.42], [3.55, 4.77, 15.42], [3.55, 3.68, 15.86], [-1.78, 7.02, 17.83], [3.55, 3.18, 18.27], [-1.78, 5.92, 18.27], [5.33, 4.83, 18.71], [-3.54, 8.17, 20.72], [5.33, 4.35, 21.19], [-3.54, 7.07, 21.11], [-3.54, 5.96, 21.51], [-1.78, 9.27, 23.65], [-3.53, 5.4, 23.93], [-1.78, 8.14, 23.96], [-1.78, 7.01, 24.26], [1.76, 2.36, 6.57], [-0.01, 3.95, 6.91], [-5.34, 6.71, 6.86], [-5.33, 5.57, 7.16], [-0.01, 3.57, 9.35], [1.77, 5.21, 9.68], [-0.0, 2.46, 9.73], [0.0, 1.36, 10.12], [1.78, 4.72, 12.12], [0.0, 0.88, 12.56], [1.78, 3.62, 12.56], [1.78, 2.53, 13.0], [0.0, 0.38, 14.98], [1.78, 2.03, 15.42], [0.0, 4.77, 15.42], [0.0, 3.68, 15.86], [1.78, 1.53, 17.83], [0.0, 3.18, 18.27], [-5.33, 5.92, 18.27], [1.78, 4.83, 18.71], [0.03, 2.66, 20.72], [1.8, 4.36, 21.09], [0.01, 1.57, 21.17], [-0.01, 0.49, 21.63], [1.79, 3.85, 23.46], [0.03, 10.81, 24.29], [1.81, 2.75, 23.83], [1.82, 1.63, 24.22], [1.76, 7.84, 6.57], [-0.01, 9.43, 6.91], [1.77, 6.71, 6.86], [1.77, 5.57, 7.16], [-0.01, 9.05, 9.35], [-5.33, 5.21, 9.68], [-0.0, 7.95, 9.73], [0.0, 6.84, 10.12], [-5.33, 4.72, 12.12], [0.0, 6.36, 12.56], [1.78, 9.1, 12.56], [1.78, 8.01, 13.0], [0.0, 5.87, 14.98], [1.78, 7.51, 15.42], [0.0, 10.25, 15.42], [0.0, 9.16, 15.86], [1.78, 7.02, 17.83], [0.0, 8.66, 18.27], [1.78, 5.92, 18.27], [-5.33, 4.83, 18.71], [-0.02, 8.15, 20.72], [-5.34, 4.34, 21.11], [0.0, 7.06, 21.16], [0.03, 5.97, 21.59], [1.8, 9.35, 23.51], [0.06, 5.41, 24.14], [1.76, 8.27, 23.96], [1.72, 7.19, 24.42], [-1.79, 2.36, 6.57], [-3.56, 3.95, 6.91], [5.32, 6.71, 6.86], [5.32, 5.57, 7.16], [-3.56, 3.57, 9.35], [-1.78, 5.21, 9.68], [3.55, 7.95, 9.73], [3.55, 6.84, 10.12], [-1.78, 4.72, 12.12], [3.55, 6.36, 12.56], [-1.78, 3.62, 12.56], [-1.78, 2.53, 13.0], [3.55, 5.87, 14.98], [-1.78, 2.03, 15.42], [-3.55, 4.77, 15.42], [-3.55, 3.68, 15.86], [-1.78, 1.53, 17.83], [-3.55, 3.18, 18.27], [5.33, 5.92, 18.27], [-1.78, 4.83, 18.71], [3.55, 8.14, 20.71], [-1.75, 4.33, 21.09], [3.56, 7.07, 21.2], [3.57, 6.0, 21.69], [-1.76, 3.82, 23.49], [3.52, 5.41, 24.24], [-1.71, 2.75, 23.94], [-1.66, 1.67, 24.4], [1.74, 5.67, 43.77], [-3.25, 4.38, 43.58], [-1.66, 5.86, 43.69], [5.23, 5.19, 43.63], [0.05, 4.4, 43.36], [0.03, 9.8, 43.37], [1.96, 8.82, 43.6], [1.6, 2.86, 43.15], [3.32, 4.34, 43.19], [-1.76, 2.99, 43.13], [1.66, 7.11, 42.09], [0.29, 0.3, 41.86], [-3.65, 5.41, 41.75], [-0.25, 8.4, 41.79], [-1.74, 6.72, 41.63], [5.38, 6.75, 41.76], [-3.18, 8.4, 41.48], [0.16, 5.47, 41.43], [3.37, 5.82, 41.49], [2.01, 1.65, 41.38], [-1.77, 2.89, 40.12], [0.27, 9.78, 40.0], [2.01, 8.24, 40.05], [1.65, 3.2, 39.82], [3.6, 4.35, 39.76], [-3.51, 4.32, 39.74], [5.55, 5.49, 39.7], [-1.92, 5.89, 39.49], [-0.17, 4.37, 39.49], [-5.26, 5.74, 39.4], [-1.93, 1.59, 38.14], [-3.27, 8.34, 38.08], [-0.06, 8.73, 38.06], [3.28, 5.75, 37.99], [1.83, 7.44, 37.89], [1.83, 1.91, 37.89], [0.37, 5.75, 37.79], [-3.39, 3.25, 37.72], [-0.18, 2.86, 37.7], [-1.52, 7.07, 37.63], [-5.33, 5.75, 36.35], [3.82, 4.36, 36.28], [5.57, 5.89, 36.26], [-1.9, 5.48, 36.1], [0.05, 9.81, 36.01], [0.05, 4.33, 36.01], [2.0, 3.19, 35.93], [1.64, 8.25, 35.77], [-3.71, 4.3, 35.75], [-1.68, 8.39, 35.68], [1.62, 1.59, 34.4], [0.28, 5.81, 34.33], [3.49, 5.41, 34.31], [-0.27, 2.91, 34.24], [5.38, 6.71, 34.14], [-1.73, 6.75, 34.14], [-3.18, 2.91, 34.04], [-6.94, 5.42, 33.97], [-3.73, 5.81, 33.95], [2.03, 7.08, 33.88], [-1.78, 8.39, 32.6], [0.26, 4.3, 32.53], [2.01, 2.77, 32.52], [1.65, 8.66, 32.36], [-3.5, 4.33, 32.27], [3.6, 4.33, 32.27], [-1.55, 5.48, 32.18], [5.19, 5.89, 32.02], [-0.16, 9.84, 32.0], [1.87, 5.75, 31.93], [-1.94, 7.09, 30.66], [-3.27, 2.85, 30.59], [-0.09, 3.23, 30.59], [-3.83, 5.75, 30.5], [1.82, 1.95, 30.43], [1.81, 7.4, 30.4], [-6.73, 5.75, 30.29], [3.7, 3.26, 30.22], [-0.18, 8.35, 30.2], [-1.51, 1.56, 30.18], [1.75, 5.73, 28.84], [-3.32, 4.34, 28.8], [-1.56, 5.86, 28.84], [5.23, 5.46, 28.62], [0.03, 4.33, 28.53], [0.08, 9.75, 28.4], [2.02, 8.6, 28.43], [1.58, 2.73, 28.33], [3.4, 4.27, 28.18], [-1.7, 2.91, 28.18], [1.56, 6.94, 26.96], [0.18, 0.32, 26.65], [-3.66, 5.41, 26.84], [-0.26, 8.22, 26.93], [-1.74, 6.7, 26.78], [5.35, 6.73, 26.84], [-3.3, 8.27, 26.67], [0.06, 5.33, 26.5], [3.44, 5.87, 26.48], [-5.05, 6.97, 26.63]], "largest_force_eV_per_A": 0.04}, "run_times": ["structure search with the learned potential PET-MAD and D3 (212 atoms): 653 s on 16 vCPUs (Intel Xeon).", "r²SCAN+rVV10 potentials and edges of a bulk crystal in our DFT code, 2 runs (4 to 40 atoms): 3 to 9 s each on 16 vCPUs (AMD EPYC).", "HSE06 band edges of a bulk crystal in our DFT code (4 atoms): 7 s on 16 vCPUs (AMD EPYC).", "HSE06 band edges of a bulk crystal in our DFT code (40 atoms): 116 s on 60 vCPUs (AMD EPYC).", "r²SCAN+rVV10 relaxation of a slab in our DFT code, 5 runs (100 to 212 atoms): 70 to 769 s each on 16 vCPUs (Intel Xeon).", "r²SCAN+rVV10 single point of a slab in our DFT code, 5 runs (100 to 212 atoms): 80 to 502 s each on 16 vCPUs (Intel Xeon)."]}